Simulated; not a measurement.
{"subject": "Diffusion of Mo along the coincidence interface of Ru(0001) with N-terminated TiN(111)", "series": ["Solutes and the host's own atoms diffusing along the coincidence interface of Ru(0001) with N-terminated TiN(111), in which the moving element changes", "Diffusion of Mo along interfaces of Ru (hcp), in which the liner or cap changes"], "method": "Plane-wave PAW r²SCAN, at a cutoff of 510 eV, with no spin–orbit coupling, zero-point energy, tunnelling or entropy. The periodic cell has 187 sites and one defect, 10.8 Å from its images. Its size is fixed, as are the atoms at its second interface, 12.3 Å away through the Ru and 8.9 Å on the other side. The perfect crystal's cell has 96 sites, and meshes that are about as dense. A learned potential proposed the defect's forms and the hops between them, some of several atoms at once, from 4.5 Å into the Ru, where heights are negative, to 1.0 Å beyond the interface. The guest wasn't tried on the sites of the TiN or inside that, where it may lie lower. An optimiser of ours then relaxed on r²SCAN's forces the forms that might be lowest, and the forms and saddles of the lowest routes, aiming at 0.03 eV/Å, on 4 k-points and with a Gaussian smearing of 0.25 eV. Those runs had no spin. It passed by those of the host's hops that the potential, corrected by the case's DFT results, put about 0.3 eV or more under their route's top. For some lesser hop it found only a path that stays under the route's top, and no saddle. Hops in which atoms pass from site to site in a ring round the cell were left out. Each relaxed hop was traced from end to end, in steps that move no atom by more than about 1 Å, so a short one may have no points but its ends and its top. No frequencies were calculated. Each energy is a single point on 27 k-points, with a search for lower electronic states, extrapolated from a smearing of 0.15 eV. There the program solves a few k-points and interpolates to the rest, and the search's trials take a coarser mesh. The other methods are such single points on r²SCAN's deciding structures, on 27 k-points, scaled to their own volume of Ru: PBEsol (480 eV, lengths × 0.9954) and RPBE (480 eV, lengths × 1.0116). Lengths, charges and moments are r²SCAN's. A route is a chain of hops that carries Mo on without end, at least partly along the named direction, and its migration barrier is its highest point over that defect's lowest form. A guest and its vacancy or extra atom travel together, within about half the cell's width, so routes on which they part are left out. Each activation energy counts from the lowest state in its own cell, so where the interface binds the mover it can have a higher one than the crystal and still carry more. An activation energy adds the cost of forming that defect from the lowest state of Mo in the same cell, with the host's atoms taken from or given to the perfect crystal.", "known_errors": "In random cases without a gap, a second search, twice as hard and on another potential, changed the easiest direction's value by 0.03 eV on average (2% of the mean value), and by over 0.1 eV in 4 of 32, and the other direction's by 0.02 eV on average (1% of the mean value), and by over 0.1 eV in 3 of 32. In tests, mostly of metals' grain boundaries, a new search in a cell of about twice the area changed the easiest direction's value by 0.15 eV on average (8% of the mean value), and by over 0.1 eV in 7 of 12, and the other direction's by 0.13 eV on average (6% of the mean value), and by over 0.1 eV in 3 of 11. One ordered boundary or interface at 0 K isn't a real one, which is more disordered and has many routes.", "lab_check": "This sort missed its lab check, of activation energies along wires' interfaces. Differences between liners or caps were off by 0.39 eV, or 128% of their measured size. Real liners and caps are often amorphous, and ours are crystals.", "clean_interface": {"method": "r²SCAN", "surface_cells_of_wire_and_partner": [16, 13], "angle_between_their_shortest_lattice_vectors_deg": 13.9, "wire_strain_percent": 0, "partner_principal_strains_percent": [0.3, 0.3], "wire_thickness_A": 12.3, "partner_thickness_A": 8.9, "wire_atoms_in_a_full_layer": 16, "wire_atoms_added_at_the_interface": 0, "wires_outer_layers": [{"atoms": 16, "spacing_from_the_partners_first_layer_A": 1.81}], "pairs_across_the_interface": {"Ru-N": {"shortest_A": 2.0, "within_2.6_A": {"pairs_per_nm2": 23.7, "mean_A": 2.21}}, "Ru-Ti": {"shortest_A": 2.84, "within_3.67_A": {"pairs_per_nm2": 36.5, "mean_A": 3.27}}}, "work_of_separation_J_m2": 2.63, "work_of_parting_one_layer_within_the_wire_J_m2": 5.77, "found_by": "learned potentials' searches over translations and the number of the wire's atoms, with the lowest forms relaxed in r²SCAN. The orientation and termination were chosen, and the interface was kept sharp."}, "in_the_perfect_crystal": [{"defect": "Mo on a site", "searched": {"PET-MAD": {"starts": 5, "forms": 1}, "r²SCAN": {"forms": 1}}, "forms": [{"form": "A", "Mo": {"neighbours_A": {"Ru": [2.65, 2.65, 2.65, 2.65, 2.65, 2.65, 2.72, 2.72, 2.72, 2.72, 2.72, 2.72]}, "next_atom_beyond_those_A": 3.78, "Voronoi_volume_A3": 13.7, "from_the_nearest_Ru_site_A": 0.0, "Bader_charge_e": 0.85}, "over_the_lowest_form_eV": {"r²SCAN": 0.0}}], "lowest_form_over_the_lowest_state_of_Mo_here_eV": {"r²SCAN": 0.0, "PBEsol": 0.0, "RPBE": 0.0}}, {"defect": "Mo in place of Ru, with one Ru vacancy", "searched": {"PET-MAD": {"starts": 40, "forms": 15, "paths": 56}, "r²SCAN": {"forms": 11, "paths": 4, "further_tops_looked_at": 10}}, "forms": [{"form": "A", "Mo": {"neighbours_A": {"Ru": [2.64, 2.65, 2.65, 2.66, 2.67, 2.68, 2.69, 2.71, 2.71, 2.72, 2.73, 2.73]}, "next_atom_beyond_those_A": 3.76, "Voronoi_volume_A3": 13.7, "from_the_nearest_Ru_site_A": 0.03, "Bader_charge_e": 0.86}, "emptiest_Ru_site_before_it_was_emptied": {"neighbours_A": {"Ru": [2.64, 2.64, 2.64, 2.64, 2.64, 2.64, 2.7, 2.7, 2.7, 2.7, 2.7, 2.7]}, "next_atom_beyond_those_A": 3.78, "Voronoi_volume_A3": 13.5}, "nearest_atom_to_that_site_now_A": 2.59, "Mo_to_that_A": 5.02, "over_the_lowest_form_eV": {"r²SCAN": 0.0}}, {"form": "B", "Mo": {"neighbours_A": {"Ru": [2.65, 2.65, 2.65, 2.65, 2.65, 2.65, 2.72, 2.72, 2.72, 2.72, 2.74, 2.74]}, "next_atom_beyond_those_A": 3.77, "Voronoi_volume_A3": 13.7, "from_the_nearest_Ru_site_A": 0.0, "Bader_charge_e": 0.87}, "emptiest_Ru_site_before_it_was_emptied": {"neighbours_A": {"Ru": [2.64, 2.64, 2.64, 2.64, 2.64, 2.64, 2.7, 2.7, 2.7, 2.7, 2.7, 2.7]}, "next_atom_beyond_those_A": 3.78, "Voronoi_volume_A3": 13.5}, "nearest_atom_to_that_site_now_A": 2.61, "Mo_to_that_A": 5.41, "over_the_lowest_form_eV": {"r²SCAN": 0.0}}, {"form": "C", "Mo": {"neighbours_A": {"Ru": [2.62, 2.62, 2.63, 2.63, 2.68, 2.69, 2.69, 2.72, 2.72, 2.78, 2.78]}, "next_atom_beyond_those_A": 3.71, "Voronoi_volume_A3": 14.9, "from_the_nearest_Ru_site_A": 0.09, "Bader_charge_e": 0.83}, "emptiest_Ru_site_before_it_was_emptied": {"neighbours_A": {"Ru": [2.64, 2.64, 2.64, 2.64, 2.64, 2.64, 2.7, 2.7, 2.7, 2.7, 2.7, 2.7]}, "next_atom_beyond_those_A": 3.78, "Voronoi_volume_A3": 13.5}, "nearest_atom_to_that_site_now_A": 2.55, "Mo_to_that_A": 2.55, "over_the_lowest_form_eV": {"r²SCAN": 0.02}}, {"form": "D", "Mo": {"neighbours_A": {"Ru": [2.65, 2.65, 2.65, 2.65, 2.65, 2.66, 2.71, 2.72, 2.72, 2.72, 2.72, 2.76]}, "next_atom_beyond_those_A": 3.77, "Voronoi_volume_A3": 13.7, "from_the_nearest_Ru_site_A": 0.01, "Bader_charge_e": 0.85}, "emptiest_Ru_site_before_it_was_emptied": {"neighbours_A": {"Ru": [2.64, 2.64, 2.64, 2.64, 2.64, 2.64, 2.7, 2.7, 2.7, 2.7, 2.7, 2.7]}, "next_atom_beyond_those_A": 3.78, "Voronoi_volume_A3": 13.5}, "nearest_atom_to_that_site_now_A": 2.6, "Mo_to_that_A": 4.65, "over_the_lowest_form_eV": {"r²SCAN": 0.07}}, {"form": "E", "Mo": {"neighbours_A": {"Ru": [2.65, 2.65, 2.65, 2.65, 2.65, 2.65, 2.72, 2.72, 2.72, 2.72, 2.73, 2.73]}, "next_atom_beyond_those_A": 3.78, "Voronoi_volume_A3": 13.7, "from_the_nearest_Ru_site_A": 0.0, "Bader_charge_e": 0.85}, "emptiest_Ru_site_before_it_was_emptied": {"neighbours_A": {"Ru": [2.64, 2.64, 2.64, 2.64, 2.64, 2.64, 2.7, 2.7, 2.7, 2.7, 2.7, 2.7]}, "next_atom_beyond_those_A": 3.78, "Voronoi_volume_A3": 13.5}, "nearest_atom_to_that_site_now_A": 2.61, "Mo_to_that_A": 6.02, "over_the_lowest_form_eV": {"r²SCAN": 0.08}}], "lowest_form_over_the_lowest_state_of_Mo_here_eV": {"r²SCAN": 2.81, "PBEsol": 3.04, "RPBE": 2.65}, "main_hops": [{"hop": 1, "between_forms": ["C", "C"], "atoms_that_move_A": [["Mo", 2.46]], "Mo_at_the_top": {"neighbours_A": {"Ru": [2.45, 2.45, 2.45, 2.45]}, "next_atom_beyond_those_A": 2.99, "Voronoi_volume_A3": 17.3, "Bader_charge_e": 0.84}, "top_over_its_two_ends_eV": {"r²SCAN": [1.59, 1.59]}, "top_over_the_lowest_form_eV": {"r²SCAN": 1.61}}, {"hop": 2, "between_forms": ["C", "D"], "atoms_that_move_A": [["Ru", 2.67]], "Ru_at_the_top": {"neighbours_A": {"Ru": [2.39, 2.44, 2.44, 2.54, 2.8, 2.81, 2.84, 2.84]}, "next_atom_beyond_those_A": 3.45, "Voronoi_volume_A3": 16.7, "Bader_charge_e": 0.08}, "top_over_its_two_ends_eV": {"r²SCAN": [2.31, 2.27]}, "top_over_the_lowest_form_eV": {"r²SCAN": 2.34}}, {"hop": 3, "between_forms": ["E", "B"], "atoms_that_move_A": [["Ru", 2.58]], "Ru_at_the_top": {"neighbours_A": {"Ru": [2.45, 2.45, 2.45, 2.45]}, "next_atom_beyond_those_A": 2.94, "Voronoi_volume_A3": 17.2, "Bader_charge_e": 0.08}, "top_over_its_two_ends_eV": {"r²SCAN": [2.3, 2.37]}, "top_over_the_lowest_form_eV": {"r²SCAN": 2.37}}, {"hop": 4, "between_forms": ["E", "D"], "atoms_that_move_A": [["Ru", 2.68]], "Ru_at_the_top": {"neighbours_A": {"Ru": [2.39, 2.44, 2.44, 2.55, 2.79, 2.81, 2.81, 2.82]}, "next_atom_beyond_those_A": 3.47, "Voronoi_volume_A3": 16.7, "Bader_charge_e": 0.09}, "top_over_its_two_ends_eV": {"r²SCAN": [2.37, 2.38]}, "top_over_the_lowest_form_eV": {"r²SCAN": 2.45}}], "lowest_route_in_any_direction": {"hops_in_a_repeat": 14, "repeat_A": 4.26, "highest_hop": 4, "migration_barrier_eV": {"r²SCAN": 2.45, "PBEsol": 2.52, "RPBE": 2.25}}}, {"defect": "Mo as an interstitial, or on a site beside an interstitial Ru atom", "not_calculated": "The learned potential put this defect's forms, and any routes that it found, over 1 eV above another's."}], "at_the_interface": [{"defect": "Mo on a site", "searched": {"PET-MAD": {"starts": 28, "forms": 12}, "r²SCAN": {"forms": 2}}, "forms": [{"form": "A", "Mo": {"height_A": -0.58, "neighbours_A": {"N": [2.12, 2.13]}, "next_atom_beyond_those_A": 2.39, "Voronoi_volume_A3": 12.4, "from_the_nearest_Ru_site_A": 0.31, "Bader_charge_e": 1.2}, "over_the_lowest_form_eV": {"r²SCAN": 0.0}}, {"form": "B", "Mo": {"height_A": -0.63, "neighbours_A": {"N": [2.21, 2.21, 2.21], "Ru": [2.66, 2.67, 2.67, 2.75, 2.75, 2.75, 2.82, 2.82, 2.82], "Ti": [2.71]}, "next_atom_beyond_those_A": 3.73, "Voronoi_volume_A3": 12.1, "from_the_nearest_Ru_site_A": 0.25, "Bader_charge_e": 1.23}, "over_the_lowest_form_eV": {"r²SCAN": 0.02}}], "lowest_form_over_the_lowest_state_of_Mo_here_eV": {"r²SCAN": 0.0, "PBEsol": 0.0, "RPBE": 0.0}}, {"defect": "Mo in place of Ru, with one Ru vacancy", "searched": {"PET-MAD": {"starts": 288, "forms": 271, "paths": 258}, "r²SCAN": {"forms": 11, "paths": 7, "further_tops_looked_at": 3}}, "forms": [{"form": "A", "Mo": {"height_A": -0.62, "neighbours_A": {"N": [2.18, 2.19, 2.24], "Ru": [2.65, 2.66, 2.68, 2.73, 2.76, 2.78, 2.8, 2.82, 2.82], "Ti": [2.71]}, "next_atom_beyond_those_A": 3.68, "Voronoi_volume_A3": 12.1, "from_the_nearest_Ru_site_A": 0.26, "Bader_charge_e": 1.23}, "emptiest_Ru_site_before_it_was_emptied": {"height_A": -0.82, "neighbours_A": {"N": [2.2, 2.25]}, "next_atom_beyond_those_A": 2.6, "Voronoi_volume_A3": 12.6}, "nearest_atom_to_that_site_now_A": 2.28, "Mo_to_that_A": 4.63, "over_the_lowest_form_eV": {"r²SCAN": 0.0}}, {"form": "B", "Mo": {"height_A": -0.55, "neighbours_A": {"N": [2.07, 2.12]}, "next_atom_beyond_those_A": 2.39, "Voronoi_volume_A3": 12.9, "from_the_nearest_Ru_site_A": 0.32, "Bader_charge_e": 1.22}, "emptiest_Ru_site_before_it_was_emptied": {"height_A": -0.82, "neighbours_A": {"N": [2.2, 2.25]}, "next_atom_beyond_those_A": 2.6, "Voronoi_volume_A3": 12.6}, "nearest_atom_to_that_site_now_A": 2.26, "Mo_to_that_A": 2.73, "over_the_lowest_form_eV": {"r²SCAN": 0.09}}, {"form": "C", "Mo": {"height_A": -0.63, "neighbours_A": {"N": [2.19, 2.19, 2.22], "Ru": [2.62, 2.64, 2.7, 2.75, 2.76, 2.8, 2.81, 2.84], "Ti": [2.71]}, "next_atom_beyond_those_A": 3.71, "Voronoi_volume_A3": 12.7, "from_the_nearest_Ru_site_A": 0.25, "Bader_charge_e": 1.23}, "emptiest_Ru_site_before_it_was_emptied": {"height_A": -0.91, "neighbours_A": {"N": [2.09]}, "next_atom_beyond_those_A": 2.56, "Voronoi_volume_A3": 12.6}, "nearest_atom_to_that_site_now_A": 2.1, "Mo_to_that_A": 2.79, "over_the_lowest_form_eV": {"r²SCAN": 0.57}}, {"form": "D", "Mo": {"height_A": -0.74, "neighbours_A": {"N": [2.09, 2.16]}, "next_atom_beyond_those_A": 2.6, "Voronoi_volume_A3": 13.3, "from_the_nearest_Ru_site_A": 0.29, "Bader_charge_e": 1.17}, "emptiest_Ru_site_before_it_was_emptied": {"height_A": -0.88, "neighbours_A": {"N": [2.43, 2.43, 2.43], "Ru": [2.6, 2.6, 2.6, 2.66, 2.66, 2.66, 2.74, 2.74, 2.74], "Ti": [2.84]}, "next_atom_beyond_those_A": 3.78, "Voronoi_volume_A3": 12.4}, "nearest_atom_to_that_site_now_A": 2.4, "Mo_to_that_A": 2.55, "over_the_lowest_form_eV": {"r²SCAN": 0.64}}, {"form": "E", "Mo": {"height_A": -0.78, "neighbours_A": {"N": [2.02, 2.27]}, "next_atom_beyond_those_A": 2.57, "Voronoi_volume_A3": 13.2, "from_the_nearest_Ru_site_A": 0.18, "Bader_charge_e": 1.16}, "emptiest_Ru_site_before_it_was_emptied": {"height_A": -0.93, "neighbours_A": {"N": [2.1]}, "next_atom_beyond_those_A": 2.55, "Voronoi_volume_A3": 12.7}, "nearest_atom_to_that_site_now_A": 2.1, "Mo_to_that_A": 2.69, "over_the_lowest_form_eV": {"r²SCAN": 0.77}}], "lowest_form_over_the_lowest_state_of_Mo_here_eV": {"r²SCAN": 0.81, "PBEsol": 1.13, "RPBE": 0.69}, "main_hops": [{"hop": 1, "between_forms": ["D", "C"], "atoms_that_move_A": [["Mo", 2.58]], "Mo_at_the_top": {"height_A": -0.56, "neighbours_A": {"N": [2.01, 2.11]}, "next_atom_beyond_those_A": 2.42, "Voronoi_volume_A3": 14.5, "Bader_charge_e": 1.33, "moment_muB": 0.55}, "top_over_its_two_ends_eV": {"r²SCAN": [1.83, 1.9]}, "top_over_the_lowest_form_eV": {"r²SCAN": 2.47}}, {"hop": 2, "between_forms": ["one that isn't listed", "C"], "atoms_that_move_A": [["Ru", 2.67]], "Ru_at_the_top": {"height_A": -0.98, "neighbours_A": {"N": [2.03], "Ru": [2.4, 2.6, 2.69, 2.71], "Mo": [2.4]}, "next_atom_beyond_those_A": 3.07, "Voronoi_volume_A3": 15.7, "Bader_charge_e": 0.22, "moment_muB": 0.82}, "top_over_the_lowest_form_eV": {"r²SCAN": 2.49}}, {"hop": 3, "between_forms": ["D", "E"], "atoms_that_move_A": [["Ru", 2.61]], "Ru_at_the_top": {"height_A": -0.9, "neighbours_A": {"N": [1.96]}, "next_atom_beyond_those_A": 2.41, "Voronoi_volume_A3": 15.5, "Bader_charge_e": 0.21}, "top_over_its_two_ends_eV": {"r²SCAN": [1.94, 1.8]}, "top_over_the_lowest_form_eV": {"r²SCAN": 2.58}}], "lowest_route_along_[2-1-10]": {"hops_in_a_repeat": 20, "repeat_A": {"[2-1-10]": 5.41, "[01-10]": 9.37}, "highest_hop": 3, "migration_barrier_eV": {"r²SCAN": 2.58, "PBEsol": 2.88, "RPBE": 2.4}}, "lowest_route_along_[01-10]": {"hops_in_a_repeat": 20, "repeat_A": {"[2-1-10]": 5.41, "[01-10]": 9.37}, "highest_hop": 3, "migration_barrier_eV": {"r²SCAN": 2.58, "PBEsol": 2.88, "RPBE": 2.4}}}, {"defect": "Mo as an interstitial, or on a site beside an interstitial Ru atom", "not_calculated": "The learned potential put this defect's forms, and any routes that it found, over 1 eV above another's."}], "result": {"in the perfect crystal": {"carried_in_r²SCAN_by": "Mo in place of Ru, with one Ru vacancy", "activation_energy_eV": {"r²SCAN": 5.26, "PBEsol": 5.55, "RPBE": 4.9}}, "along [2-1-10]": {"carried_in_r²SCAN_by": "Mo in place of Ru, with one Ru vacancy", "activation_energy_eV": {"r²SCAN": 3.39, "PBEsol": 4.0, "RPBE": 3.09}}, "along [01-10]": {"carried_in_r²SCAN_by": "Mo in place of Ru, with one Ru vacancy", "activation_energy_eV": {"r²SCAN": 3.39, "PBEsol": 4.0, "RPBE": 3.09}}, "segregation_energy_eV_negative_if_bound": {"r²SCAN": -1.0, "PBEsol": -1.17, "RPBE": -0.95}, "easiest_top_over_the_lowest_state_in_the_perfect_crystal_eV": {"r²SCAN": 2.39, "PBEsol": 2.84, "RPBE": 2.13}, "easiest_direction_less_the_perfect_crystal_eV": {"r²SCAN": -1.87, "PBEsol": -1.55, "RPBE": -1.81}, "agreement": "The methods agree on the sign. In r²SCAN, PBEsol and RPBE the activation energy is lower along the interface. They span 0.32 eV, or 17% of the largest.", "with_the_segregation_energy_counted": {"about": "That difference plus the segregation energy is the change in the activation energy of the flux of Mo, while it's dilute and in equilibrium with the perfect crystal. A strongly bound one soon fills its sites, and then gains less.", "easiest_direction_less_the_perfect_crystal_eV": {"r²SCAN": -2.87, "PBEsol": -2.72, "RPBE": -2.76}, "agreement": "The methods agree on the sign. In r²SCAN, PBEsol and RPBE that flux has a lower activation energy along the interface. They span 0.15 eV, or 5% of the largest."}, "log10_rates": {"about": "The common logarithm of (kT/h) exp(−E/kT), per second, with that activation energy as E. The prefactor is assumed, and entropies and correlation are left out, so it may be off by a few powers of ten.", "at_100_C": {"easiest direction": {"r²SCAN": -32.9, "PBEsol": -41.1, "RPBE": -28.8, "spread": 12.3}, "perfect crystal": {"r²SCAN": -58.2, "PBEsol": -62.1, "RPBE": -53.3, "spread": 8.8}}, "at_400_C": {"easiest direction": {"r²SCAN": -12.2, "PBEsol": -16.8, "RPBE": -10.0, "spread": 6.8}, "perfect crystal": {"r²SCAN": -26.2, "PBEsol": -28.4, "RPBE": -23.5, "spread": 4.9}}}}, "structures": {"of": "Mo in place of Ru, with one Ru vacancy, at the interface, relaxed in r²SCAN", "cell_A": [[10.8172, 0.0, 0.0], [-5.4086, 9.368, 0.0], [0.0, 0.0, 21.232]], "interface_at_z_A": 10.62, "symbols": "Ti Ti Ti Ti Ti Ti Ti Ti Ti Ti Ti Ti Ti N N N N N N N N N N N N N Ru Ru Ru Ru Ru Ru Ru Ru Ru Ru Ru Ru Ru Ru Ru Ru N N N N N N N N N N N N N Ti Ti Ti Ti Ti Ti Ti Ti Ti Ti Ti Ti Ti N N N N N N N N N N N N N Ti Ti Ti Ti Ti Ti Ti Ti Ti Ti Ti Ti Ti N N N N N N N N N N N N N Ru Ru Ru Ru Ru Ru Ru Ru Ru Ru Ru Ru Ru Ru Ru Ru Ru Ru Ru Ru Ru Ru Ru Ru Ru Ru Ru Ru Ru Ru Ru Ru Ru Ru Ru Ru Ru Ru Ru Ru Ru Ru Ru Ru Ru Ru Ru Ru Ru Ru Ru Ru Ru Ru Ru Ru Ru Ru Ru Ru Ru Ru Ru Ru Ru Ru Ru Ru Ru Ru Ru Ru Ru Ru Ru Ru Ru Ru Mo", "lowest_form_A": [[7.05, 2.64, 17.57], [9.14, 0.45, 17.53], [-0.86, 3.33, 17.61], [5.87, 7.68, 17.61], [1.25, 1.21, 17.66], [2.05, 4.12, 17.53], [-2.89, 5.52, 17.57], [-2.04, 8.42, 17.53], [4.15, 1.97, 17.61], [5.0, 4.84, 17.57], [-0.01, 6.27, 17.53], [0.85, 9.13, 17.53], [2.9, 6.96, 17.53], [8.69, 2.13, 18.5], [5.36, 9.35, 18.65], [0.83, 2.95, 18.65], [-3.27, 7.19, 18.5], [2.96, 0.7, 18.65], [3.74, 3.67, 18.5], [-1.24, 5.04, 18.5], [-0.4, 7.94, 18.65], [5.81, 1.44, 18.5], [6.66, 4.33, 18.43], [1.65, 5.78, 18.65], [2.5, 8.64, 18.65], [4.58, 6.51, 18.5], [-4.25, 8.99, 20.37], [-0.08, 2.08, 20.37], [-1.44, 4.42, 20.41], [-2.9, 6.71, 20.42], [-1.46, 8.97, 20.31], [2.67, 1.92, 20.37], [1.29, 4.35, 20.31], [-0.12, 6.71, 20.39], [1.29, 9.0, 20.39], [5.38, 1.93, 20.41], [3.97, 4.24, 20.42], [2.57, 6.64, 20.39], [3.92, 9.04, 20.31], [8.09, 2.05, 20.42], [6.66, 4.33, 20.43], [5.22, 6.63, 20.41], [-3.38, 7.25, 11.6], [-1.26, 5.09, 11.46], [-0.35, 7.91, 11.46], [0.83, 2.92, 11.62], [1.6, 5.84, 11.43], [2.42, 8.6, 11.47], [2.89, 0.7, 11.63], [3.69, 3.61, 11.56], [4.5, 6.5, 11.5], [10.76, 0.03, 11.63], [5.78, 1.41, 11.48], [6.65, 4.4, 11.34], [8.68, 2.14, 11.48], [6.17, 6.03, 12.48], [8.26, 3.87, 12.43], [-1.7, 6.76, 12.53], [-0.45, 1.73, 12.49], [0.38, 4.59, 12.57], [1.22, 7.45, 12.71], [-3.8, 8.91, 12.52], [2.48, 2.38, 12.51], [3.28, 5.27, 12.56], [4.11, 8.18, 12.54], [4.57, 0.23, 12.55], [5.42, 3.1, 12.4], [7.46, 0.98, 12.53], [-2.93, 5.53, 13.8], [-0.87, 3.37, 13.82], [-0.03, 6.25, 13.85], [1.22, 1.22, 13.89], [2.05, 4.1, 13.85], [2.9, 6.97, 13.85], [-2.09, 8.41, 13.86], [4.15, 1.94, 13.83], [4.98, 4.82, 13.8], [5.8, 7.7, 13.85], [0.81, 9.14, 13.85], [7.04, 2.66, 13.78], [9.12, 0.49, 13.84], [6.64, 4.33, 14.98], [8.72, 2.17, 15.03], [-1.24, 5.06, 15.03], [5.39, 9.38, 15.07], [0.82, 2.9, 15.07], [1.65, 5.79, 15.06], [-3.34, 7.22, 15.04], [2.9, 0.73, 15.07], [3.73, 3.62, 15.03], [4.54, 6.52, 15.04], [-0.42, 7.92, 15.05], [5.8, 1.43, 15.03], [2.46, 8.66, 15.05], [8.31, 3.85, 16.2], [-0.42, 1.69, 16.28], [0.4, 4.57, 16.26], [-3.76, 8.91, 16.28], [2.48, 2.4, 16.28], [3.32, 5.28, 16.24], [-1.68, 6.74, 16.24], [4.57, 0.25, 16.25], [5.4, 3.13, 16.2], [6.23, 6.02, 16.21], [1.24, 7.46, 16.27], [7.48, 0.98, 16.24], [4.15, 8.18, 16.26], [-0.1, 0.44, 1.21], [-1.43, 2.78, 1.24], [-2.8, 5.11, 1.25], [-4.16, 7.46, 1.24], [2.6, 0.42, 1.21], [1.27, 2.77, 1.22], [-0.08, 5.11, 1.23], [-1.45, 7.46, 1.21], [5.3, 0.41, 1.22], [3.96, 2.75, 1.24], [2.61, 5.1, 1.21], [1.26, 7.45, 1.22], [8.02, 0.43, 1.21], [6.67, 2.77, 1.26], [5.31, 5.1, 1.25], [3.96, 7.47, 1.23], [3.97, 9.02, 3.35], [8.03, 1.99, 3.36], [6.68, 4.33, 3.37], [5.32, 6.66, 3.36], [-4.14, 9.01, 3.36], [-0.08, 1.99, 3.36], [-1.44, 4.34, 3.38], [-2.79, 6.67, 3.36], [-1.44, 9.0, 3.35], [2.62, 1.98, 3.36], [1.28, 4.33, 3.36], [-0.09, 6.67, 3.35], [1.27, 9.01, 3.36], [5.34, 1.98, 3.36], [3.98, 4.32, 3.38], [2.62, 6.66, 3.35], [8.05, 0.42, 5.51], [6.69, 2.77, 5.52], [5.35, 5.11, 5.53], [3.99, 7.45, 5.51], [-0.07, 0.42, 5.51], [-1.42, 2.76, 5.51], [-2.78, 5.1, 5.52], [-4.12, 7.45, 5.5], [2.64, 0.43, 5.5], [1.28, 2.77, 5.5], [-0.07, 5.1, 5.52], [-1.42, 7.45, 5.5], [5.34, 0.43, 5.52], [3.99, 2.76, 5.51], [2.64, 5.11, 5.52], [1.28, 7.46, 5.54], [4.0, 9.01, 7.62], [8.03, 2.0, 7.64], [6.7, 4.28, 7.69], [5.36, 6.66, 7.65], [-4.11, 9.01, 7.61], [-0.06, 1.98, 7.61], [-1.42, 4.33, 7.67], [-2.76, 6.65, 7.64], [-1.41, 9.01, 7.61], [2.64, 1.99, 7.61], [1.3, 4.34, 7.62], [-0.04, 6.67, 7.63], [1.29, 9.01, 7.66], [5.38, 2.0, 7.65], [4.03, 4.32, 7.66], [2.64, 6.68, 7.64], [8.09, 0.34, 9.71], [5.38, 5.16, 9.8], [4.04, 7.41, 9.69], [-0.04, 0.36, 9.66], [-1.43, 2.68, 9.69], [-2.7, 5.09, 9.8], [-4.0, 7.46, 9.69], [2.68, 0.48, 9.66], [1.23, 2.77, 9.65], [-0.06, 5.1, 9.74], [-1.34, 7.5, 9.66], [5.35, 0.49, 9.72], [3.93, 2.84, 9.73], [2.62, 5.15, 9.68], [1.29, 7.46, 10.0]], "top_of_the_easiest_route_A": [[7.05, 2.64, 17.57], [9.14, 0.45, 17.53], [-0.86, 3.33, 17.61], [5.87, 7.68, 17.61], [1.25, 1.21, 17.66], [2.05, 4.12, 17.53], [-2.89, 5.52, 17.57], [-2.04, 8.42, 17.53], [4.15, 1.97, 17.61], [5.0, 4.84, 17.57], [-0.01, 6.27, 17.53], [0.85, 9.13, 17.53], [2.9, 6.96, 17.53], [8.69, 2.13, 18.5], [5.36, 9.35, 18.65], [0.83, 2.95, 18.65], [-3.27, 7.19, 18.5], [2.96, 0.7, 18.65], [3.74, 3.67, 18.5], [-1.24, 5.04, 18.5], [-0.4, 7.94, 18.65], [5.81, 1.44, 18.5], [6.66, 4.33, 18.43], [1.65, 5.78, 18.65], [2.5, 8.64, 18.65], [4.58, 6.51, 18.5], [-4.25, 8.99, 20.37], [-0.08, 2.08, 20.37], [-1.44, 4.42, 20.41], [-2.9, 6.71, 20.42], [-1.46, 8.97, 20.31], [2.67, 1.92, 20.37], [1.29, 4.35, 20.31], [-0.12, 6.71, 20.39], [1.29, 9.0, 20.39], [5.38, 1.93, 20.41], [3.97, 4.24, 20.42], [2.57, 6.64, 20.39], [3.92, 9.04, 20.31], [8.09, 2.05, 20.42], [6.66, 4.33, 20.43], [5.22, 6.63, 20.41], [-3.34, 7.24, 11.59], [-1.21, 5.09, 11.55], [-0.42, 7.93, 11.49], [0.88, 2.9, 11.63], [1.71, 5.74, 11.62], [2.62, 8.62, 11.43], [2.92, 0.7, 11.63], [3.76, 3.59, 11.55], [4.58, 6.5, 11.46], [10.8, 0.0, 11.63], [5.88, 1.42, 11.47], [6.66, 4.33, 11.37], [8.79, 2.16, 11.58], [6.25, 6.01, 12.53], [8.36, 3.87, 12.47], [-1.66, 6.77, 12.55], [-0.38, 1.7, 12.51], [0.44, 4.59, 12.57], [1.25, 7.45, 12.48], [-3.76, 8.9, 12.52], [2.54, 2.39, 12.5], [3.36, 5.24, 12.53], [4.18, 8.18, 12.67], [4.61, 0.22, 12.54], [5.45, 3.07, 12.49], [7.55, 0.93, 12.54], [-2.9, 5.52, 13.82], [-0.82, 3.37, 13.86], [0.01, 6.26, 13.84], [1.26, 1.21, 13.9], [2.1, 4.08, 13.87], [2.93, 6.97, 13.84], [-2.06, 8.42, 13.86], [4.19, 1.93, 13.84], [5.01, 4.81, 13.82], [5.85, 7.68, 13.86], [0.86, 9.12, 13.81], [7.08, 2.64, 13.8], [9.18, 0.48, 13.87], [6.67, 4.32, 15.0], [8.74, 2.15, 15.03], [-1.23, 5.05, 15.04], [5.42, 9.37, 15.09], [0.85, 2.89, 15.08], [1.69, 5.81, 15.04], [-3.32, 7.22, 15.05], [2.93, 0.73, 15.07], [3.76, 3.61, 15.04], [4.58, 6.5, 15.06], [-0.38, 7.92, 15.04], [5.83, 1.43, 15.04], [2.48, 8.64, 15.05], [8.34, 3.84, 16.21], [-0.4, 1.69, 16.29], [0.42, 4.57, 16.25], [-3.74, 8.91, 16.29], [2.5, 2.4, 16.29], [3.33, 5.29, 16.24], [-1.65, 6.74, 16.24], [4.59, 0.24, 16.26], [5.42, 3.12, 16.22], [6.25, 6.01, 16.22], [1.25, 7.45, 16.27], [7.5, 0.96, 16.24], [4.17, 8.17, 16.26], [-0.11, 0.44, 1.21], [-1.45, 2.78, 1.24], [-2.82, 5.12, 1.24], [-4.18, 7.47, 1.24], [2.59, 0.42, 1.21], [1.25, 2.77, 1.21], [-0.09, 5.11, 1.22], [-1.46, 7.46, 1.21], [5.28, 0.42, 1.22], [3.94, 2.75, 1.24], [2.59, 5.11, 1.22], [1.24, 7.46, 1.22], [8.01, 0.43, 1.21], [6.65, 2.78, 1.25], [5.3, 5.11, 1.25], [3.94, 7.47, 1.22], [3.93, 9.03, 3.34], [8.0, 2.0, 3.34], [6.64, 4.34, 3.36], [5.29, 6.67, 3.35], [-4.18, 9.02, 3.37], [-0.11, 2.0, 3.35], [-1.47, 4.34, 3.35], [-2.82, 6.68, 3.35], [-1.47, 9.01, 3.35], [2.59, 1.99, 3.37], [1.24, 4.33, 3.35], [-0.12, 6.67, 3.35], [1.24, 9.02, 3.34], [5.3, 1.99, 3.36], [3.94, 4.33, 3.36], [2.59, 6.68, 3.34], [7.97, 0.43, 5.51], [6.62, 2.78, 5.5], [5.27, 5.13, 5.51], [3.97, 7.49, 5.47], [-0.12, 0.44, 5.49], [-1.48, 2.76, 5.48], [-2.84, 5.12, 5.49], [-4.17, 7.46, 5.49], [2.58, 0.44, 5.51], [1.22, 2.78, 5.5], [-0.13, 5.11, 5.52], [-1.46, 7.46, 5.5], [5.28, 0.43, 5.52], [3.92, 2.79, 5.51], [2.58, 5.1, 5.49], [1.22, 7.47, 5.5], [3.91, 9.02, 7.64], [7.94, 2.0, 7.6], [6.59, 4.35, 7.64], [5.28, 6.69, 7.67], [-4.18, 9.02, 7.61], [-0.14, 1.98, 7.6], [-1.54, 4.3, 7.6], [-2.81, 6.66, 7.6], [-1.49, 9.02, 7.62], [2.56, 2.01, 7.62], [1.23, 4.38, 7.65], [-0.08, 6.66, 7.68], [1.19, 8.98, 7.65], [5.27, 2.01, 7.63], [3.91, 4.39, 7.67], [2.61, 6.68, 7.49], [7.9, 0.41, 9.69], [6.52, 2.8, 9.76], [5.28, 5.24, 9.86], [-0.08, 0.37, 9.66], [-1.57, 2.63, 9.67], [-2.9, 5.04, 9.68], [-3.98, 7.48, 9.68], [2.59, 0.49, 9.67], [1.12, 2.78, 9.67], [-0.4, 4.97, 9.71], [-1.34, 7.5, 9.72], [5.24, 0.53, 9.69], [3.86, 2.86, 9.68], [1.73, 6.17, 9.71], [3.73, 7.51, 9.88]]}, "run_times": ["search for forms and paths on the learned potential PET-MAD, 18 runs (95 to 187 atoms): 3 to 3,788 s each on 8 vCPUs (AMD EPYC, Intel Xeon).", "search for forms and paths on the learned potential PET-MAD, 2 runs (186 to 188 atoms): 4,740 to 8,862 s each on 16 vCPUs (AMD EPYC, Intel Xeon).", "force constants on the learned potential PET-MAD, from which DFT's optimiser starts, 7 runs (186 to 187 atoms): 61 to 381 s each on 8 vCPUs (AMD EPYC, Intel Xeon).", "r²SCAN relaxations of forms, paths and saddles in the DFT code, 9 runs (186 to 187 atoms): 13 to 181 s each on one H100.", "r²SCAN single point, with a search for lower electronic states, in the DFT code, 10 runs (186 to 187 atoms): 48 to 70 s each on one H100.", "PBEsol stresses of the perfect crystal, for its lattice, in the DFT code (2 atoms): 13 s on 16 vCPUs (AMD EPYC).", "PBEsol single point, with a search for lower electronic states, in the DFT code, 4 runs (186 to 187 atoms): 33 to 41 s each on one H100.", "RPBE stresses of the perfect crystal, for its lattice, in the DFT code (2 atoms): 13 s on 16 vCPUs (AMD EPYC).", "RPBE single point, with a search for lower electronic states, in the DFT code, 4 runs (186 to 187 atoms): 37 to 50 s each on one H100.", "r²SCAN single point, with a search for lower electronic states, in the DFT code (187 atoms): 47 s on one H200.", "PBEsol single point, with a search for lower electronic states, in the DFT code (187 atoms): 29 s on one H200.", "RPBE single point, with a search for lower electronic states, in the DFT code (187 atoms): 29 s on one H200.", "r²SCAN relaxations of forms, paths and saddles in the DFT code, 21 runs (95 to 96 atoms): 152 to 2,478 s each on 8 vCPUs (AMD EPYC, Intel Xeon).", "r²SCAN single point, with a search for lower electronic states, in the DFT code, 11 runs (95 to 96 atoms): 584 to 2,020 s each on 8 vCPUs (AMD EPYC, AMD EPYC 9755, Intel Xeon).", "PBEsol single point, with a search for lower electronic states, in the DFT code, 5 runs (95 to 96 atoms): 355 to 1,407 s each on 8 vCPUs (AMD EPYC, Intel Xeon).", "RPBE single point, with a search for lower electronic states, in the DFT code, 5 runs (95 to 96 atoms): 338 to 1,329 s each on 8 vCPUs (AMD EPYC, Intel Xeon)."]}